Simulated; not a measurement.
{"series": "Guests on sites of Sb at the intrinsic stacking fault on (1 1 1) in zinc-blende GaSb", "what_changes": "the guest", "about": "These values are gathered from the members' own records, and the series may have further members that aren't given here. A pair of members is compared in the methods that have both. The methods disagree on it if two put it in opposite orders, each by more than any stated margin, and it's otherwise too close to tell if one is within that margin. Signs are counted likewise. A percentage is null where the mean size is within the margin. Agreement between methods doesn't show that they're right.", "quantities": [{"quantity": "the segregation energy on the site nearest the fault's middle, in eV", "methods_and_checks": [{"for": ["a vacancy of Sb, at a charge of +1", "O on a site of Sb, at a charge of +1", "S on a site of Sb, at a charge of +1", "Se on a site of Sb, at a charge of +1", "Te on a site of Sb, at a charge of +1"], "about": "Each energy is against a site far from the fault, and is negative where the fault binds the guest. The fault is polar: in r²SCAN an electron's potential energy steps by −0.018 eV across it, as the height rises towards the cation face. So a positive guest lies 0.018 eV higher anywhere above the fault, until free carriers screen the step. Its energies are shifted to count from the crystal on the other side, with the repeated cell's own field taken out. Every method takes r²SCAN's step, so they agree more than they otherwise would. r²SCAN relaxed a member in our DFT code, with plane waves and PAW, and any other functional is a single point on that structure, scaled to its own volume but for HSE06 and TASK. No segregation energy has been checked against a measurement."}, {"for": ["C on a site of Sb, at a charge of −1", "Si on a site of Sb, at a charge of −1", "Ge on a site of Sb, at a charge of −1", "Sn on a site of Sb, at a charge of −1"], "about": "Each energy is against a site far from the fault, and is negative where the fault binds the guest. The fault is polar: in r²SCAN an electron's potential energy steps by −0.018 eV across it, as the height rises towards the cation face. So a negative guest lies 0.018 eV higher anywhere below the fault, until free carriers screen the step. Its energies are shifted to count from the crystal on the other side, with the repeated cell's own field taken out. Every method takes r²SCAN's step, so they agree more than they otherwise would. r²SCAN relaxed a member in our DFT code, with plane waves and PAW, and any other functional is a single point on that structure, scaled to its own volume but for HSE06 and TASK. No segregation energy has been checked against a measurement."}, {"for": ["N on a site of Sb, neutral", "P on a site of Sb, neutral", "Bi on a site of Sb, neutral"], "about": "Each energy is against a site far from the fault, and is negative where the fault binds the guest. r²SCAN relaxed a member in our DFT code, with plane waves and PAW, and any other functional is a single point on that structure, scaled to its own volume but for HSE06 and TASK. No segregation energy has been checked against a measurement."}], "members": [{"member": "a vacancy of Sb, at a charge of +1", "r2SCAN": -0.067, "HSE06": -0.052, "PBEsol": -0.075}, {"member": "C on a site of Sb, at a charge of −1", "r2SCAN": 0.088, "HSE06": 0.069, "PBEsol": 0.073}, {"member": "N on a site of Sb, neutral", "r2SCAN": 0.032, "HSE06": 0.014, "PBEsol": 0.016}, {"member": "O on a site of Sb, at a charge of +1", "r2SCAN": -0.033, "HSE06": -0.037, "PBEsol": -0.042}, {"member": "Si on a site of Sb, at a charge of −1", "r2SCAN": 0.066, "HSE06": 0.057, "PBEsol": 0.062}, {"member": "P on a site of Sb, neutral", "r2SCAN": 0.028, "HSE06": 0.023, "PBEsol": 0.022}, {"member": "S on a site of Sb, at a charge of +1", "r2SCAN": -0.006, "HSE06": -0.004, "PBEsol": -0.01}, {"member": "Ge on a site of Sb, at a charge of −1", "r2SCAN": 0.063, "HSE06": 0.054, "PBEsol": 0.061, "r2SCAN in VASP": 0.072}, {"member": "Se on a site of Sb, at a charge of +1", "r2SCAN": -0.009, "HSE06": -0.006, "PBEsol": -0.01}, {"member": "Sn on a site of Sb, at a charge of −1", "r2SCAN": 0.033, "HSE06": 0.028, "PBEsol": 0.035}, {"member": "Te on a site of Sb, at a charge of +1", "r2SCAN": -0.026, "HSE06": -0.019, "PBEsol": -0.026}, {"member": "Bi on a site of Sb, neutral", "r2SCAN": -0.005, "HSE06": -0.004, "PBEsol": -0.003}], "agreement": {"margin": 0.01, "all methods": {"on_each_member's_sign": {"agree": 9, "disagree": 0, "too_close_to_tell": 3}, "on_each_pair's_order": {"agree": 58, "disagree": 0, "too_close_to_tell": 8}}, "HSE06 against r2SCAN": {"on_each_member's_sign": {"agree": 9, "disagree": 0, "too_close_to_tell": 3}, "on_each_pair's_order": {"agree": 58, "disagree": 0, "too_close_to_tell": 8}, "mean_difference": -0.00342, "mean_absolute_difference_as_percent_of_the_mean_size": 21.3, "mean_absolute_difference_in_changes_between_members_as_percent_of_their_mean_size": 21.2}, "PBEsol against r2SCAN": {"on_each_member's_sign": {"agree": 9, "disagree": 0, "too_close_to_tell": 3}, "on_each_pair's_order": {"agree": 58, "disagree": 0, "too_close_to_tell": 8}, "mean_difference": -0.00508, "mean_absolute_difference_as_percent_of_the_mean_size": 15.1, "mean_absolute_difference_in_changes_between_members_as_percent_of_their_mean_size": 12.9}}}, {"quantity": "the segregation energy on the next site, 3.1 Å from the fault's middle, in eV", "methods_and_checks": [{"for": ["a vacancy of Sb, at a charge of +1", "O on a site of Sb, at a charge of +1", "S on a site of Sb, at a charge of +1", "Se on a site of Sb, at a charge of +1", "Te on a site of Sb, at a charge of +1"], "about": "Each energy is against a site far from the fault, and is negative where the fault binds the guest. The fault is polar: in r²SCAN an electron's potential energy steps by −0.018 eV across it, as the height rises towards the cation face. So a positive guest lies 0.018 eV higher anywhere above the fault, until free carriers screen the step. Its energies are shifted to count from the crystal on the other side, with the repeated cell's own field taken out. Every method takes r²SCAN's step, so they agree more than they otherwise would. r²SCAN relaxed a member in our DFT code, with plane waves and PAW, and any other functional is a single point on that structure, scaled to its own volume but for HSE06 and TASK. No segregation energy has been checked against a measurement."}, {"for": ["C on a site of Sb, at a charge of −1", "Si on a site of Sb, at a charge of −1", "Ge on a site of Sb, at a charge of −1", "Sn on a site of Sb, at a charge of −1"], "about": "Each energy is against a site far from the fault, and is negative where the fault binds the guest. The fault is polar: in r²SCAN an electron's potential energy steps by −0.018 eV across it, as the height rises towards the cation face. So a negative guest lies 0.018 eV higher anywhere below the fault, until free carriers screen the step. Its energies are shifted to count from the crystal on the other side, with the repeated cell's own field taken out. Every method takes r²SCAN's step, so they agree more than they otherwise would. r²SCAN relaxed a member in our DFT code, with plane waves and PAW, and any other functional is a single point on that structure, scaled to its own volume but for HSE06 and TASK. No segregation energy has been checked against a measurement."}, {"for": ["N on a site of Sb, neutral", "P on a site of Sb, neutral", "Bi on a site of Sb, neutral"], "about": "Each energy is against a site far from the fault, and is negative where the fault binds the guest. r²SCAN relaxed a member in our DFT code, with plane waves and PAW, and any other functional is a single point on that structure, scaled to its own volume but for HSE06 and TASK. No segregation energy has been checked against a measurement."}], "members": [{"member": "a vacancy of Sb, at a charge of +1", "r2SCAN": -0.022, "HSE06": -0.022, "PBEsol": -0.037}, {"member": "C on a site of Sb, at a charge of −1", "r2SCAN": 0.077, "HSE06": 0.061, "PBEsol": 0.062}, {"member": "N on a site of Sb, neutral", "r2SCAN": 0.045, "HSE06": 0.028, "PBEsol": 0.029}, {"member": "O on a site of Sb, at a charge of +1", "r2SCAN": -0.017, "HSE06": -0.026, "PBEsol": -0.024}, {"member": "Si on a site of Sb, at a charge of −1", "r2SCAN": 0.041, "HSE06": 0.035, "PBEsol": 0.036}, {"member": "P on a site of Sb, neutral", "r2SCAN": 0.028, "HSE06": 0.022, "PBEsol": 0.022}, {"member": "S on a site of Sb, at a charge of +1", "r2SCAN": 0.016, "HSE06": 0.014, "PBEsol": 0.013}, {"member": "Ge on a site of Sb, at a charge of −1", "r2SCAN": 0.036, "HSE06": 0.03, "PBEsol": 0.033, "r2SCAN in VASP": 0.045}, {"member": "Se on a site of Sb, at a charge of +1", "r2SCAN": 0.01, "HSE06": 0.01, "PBEsol": 0.009}, {"member": "Sn on a site of Sb, at a charge of −1", "r2SCAN": 0.011, "HSE06": 0.008, "PBEsol": 0.011}, {"member": "Te on a site of Sb, at a charge of +1", "r2SCAN": -0.004, "HSE06": 0.0, "PBEsol": -0.002}, {"member": "Bi on a site of Sb, neutral", "r2SCAN": -0.009, "HSE06": -0.007, "PBEsol": -0.007}], "agreement": {"margin": 0.01, "all methods": {"on_each_member's_sign": {"agree": 8, "disagree": 0, "too_close_to_tell": 4}, "on_each_pair's_order": {"agree": 52, "disagree": 0, "too_close_to_tell": 14}}, "HSE06 against r2SCAN": {"on_each_member's_sign": {"agree": 8, "disagree": 0, "too_close_to_tell": 4}, "on_each_pair's_order": {"agree": 52, "disagree": 0, "too_close_to_tell": 14}, "mean_difference": -0.00492, "mean_absolute_difference_as_percent_of_the_mean_size": 22.5, "mean_absolute_difference_in_changes_between_members_as_percent_of_their_mean_size": 22.2}, "PBEsol against r2SCAN": {"on_each_member's_sign": {"agree": 9, "disagree": 0, "too_close_to_tell": 3}, "on_each_pair's_order": {"agree": 54, "disagree": 0, "too_close_to_tell": 12}, "mean_difference": -0.00558, "mean_absolute_difference_as_percent_of_the_mean_size": 23.7, "mean_absolute_difference_in_changes_between_members_as_percent_of_their_mean_size": 22.0}}}]}